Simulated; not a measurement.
{"series": "Adsorption of Cl on hexagonal La₂O₃(0001)", "what_changes": "how the surface is ended", "about": "These values are gathered from the members' own records, and the series may have further members that aren't given here. A pair of members is compared in the methods that have both. The methods disagree on it if two put it in opposite orders, each by more than any stated margin, and it's otherwise too close to tell if one is within that margin. Signs are counted likewise. A percentage is null where the mean size is within the margin. Agreement between methods doesn't show that they're right.", "quantities": [{"quantity": "adsorption energy, in eV", "methods_and_checks": ["Plane-wave PAW DFT, with one adsorbate in a periodic slab's cell. A learned potential proposed the poses, r²SCAN+rVV10 relaxed the best, and the other functionals took its lowest structure, which they relaxed again on metals and left as it was elsewhere, so another form may be lower in them. Each value is for the lowest structure found in which the adsorbate stays whole, counted from the clean slab and the free adsorbate, and is negative for binding. A member that reacted in every start, or in effect in its lowest structure, is missing. Reactions weren't searched for and no barrier was calculated, so a member with no remark on a lower product may be only metastable too. Members can also differ in their cell, as each one's coverage shows, and unlike surfaces in their slab's thickness and in how fully they're ended."], "members": [{"member": "bare hexagonal La₂O₃(0001)", "note": "0.8 per nm²; Cl bonded to the surface's La at 2.98 Å; its class is unchecked against measurements", "r²SCAN+rVV10": -1.9, "rev-vdW-DF2": -1.8, "RPBE-D3": -1.68, "HSE06-D3": -1.79, "ωB97M-V": -1.45}, {"member": "fluorinated hexagonal La₂O₃(0001), with 15.0 F per nm²", "note": "0.8 per nm²; Cl bonded to the surface's La at 2.91 Å; counted from a metastable form of the clean slab; its class is unchecked against measurements", "r²SCAN+rVV10": -1.49, "rev-vdW-DF2": -1.36, "RPBE-D3": -1.21, "HSE06-D3": -1.23, "ωB97M-V": -1.23}, {"member": "hydroxylated hexagonal La₂O₃(0001), with 10.0 OH per nm²", "note": "0.8 per nm²; Cl bonded to the surface's La at 3.02 Å, hydrogen-bonded; counted from a metastable form of the clean slab; its class is unchecked against measurements", "r²SCAN+rVV10": -2.47, "rev-vdW-DF2": -2.32, "RPBE-D3": -2.08, "HSE06-D3": -2.35, "ωB97M-V": -2.12}], "agreement": {"margin": 0.05, "all methods": {"on_each_member's_sign": {"agree": 3, "disagree": 0}, "on_each_pair's_order": {"agree": 3, "disagree": 0}}, "rev-vdW-DF2 against r²SCAN+rVV10": {"on_each_member's_sign": {"agree": 3, "disagree": 0}, "on_each_pair's_order": {"agree": 3, "disagree": 0}, "mean_difference": 0.127, "mean_absolute_difference_as_percent_of_the_mean_size": 6.5, "mean_absolute_difference_in_changes_between_members_as_percent_of_their_mean_size": 5.1}, "RPBE-D3 against r²SCAN+rVV10": {"on_each_member's_sign": {"agree": 3, "disagree": 0}, "on_each_pair's_order": {"agree": 3, "disagree": 0}, "mean_difference": 0.297, "mean_absolute_difference_as_percent_of_the_mean_size": 15.2, "mean_absolute_difference_in_changes_between_members_as_percent_of_their_mean_size": 17.3}, "HSE06-D3 against r²SCAN+rVV10": {"on_each_member's_sign": {"agree": 3, "disagree": 0}, "on_each_pair's_order": {"agree": 3, "disagree": 0}, "mean_difference": 0.163, "mean_absolute_difference_as_percent_of_the_mean_size": 8.4, "mean_absolute_difference_in_changes_between_members_as_percent_of_their_mean_size": 15.3}, "ωB97M-V against r²SCAN+rVV10": {"on_each_member's_sign": {"agree": 3, "disagree": 0}, "on_each_pair's_order": {"agree": 3, "disagree": 0}, "mean_difference": 0.353, "mean_absolute_difference_as_percent_of_the_mean_size": 18.1, "mean_absolute_difference_in_changes_between_members_as_percent_of_their_mean_size": 19.4}}}]}